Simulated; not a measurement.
{"material": "P6₃mc InN(10-10) on Fddd Ag₂SeO₄(001)", "family": "junctions of semiconductors and insulators", "design": {"substrate": "Ag2SeO4", "film": "InN", "fit": 1}, "method": "One abrupt interface between two stoichiometric slabs in vacuum, at 0 K, with the film strained to the substrate. Indices are on the axes of each space group's standard setting. Each crystal was relaxed beforehand in r²SCAN+rVV10 in VASP. The learned potential PET-MAD ranked its faces and endings, and with D3 chose the arrangement, and but for magnetic metals and some other magnets set the film's thinning and inner displacements and each slab's far face, which DFT holds as they are. r²SCAN+rVV10 in our DFT code (PAW, 480 eV, dipole correction) relaxed up to 6 Å on each side of the interface, and the same atoms of each slab alone, for up to three pairs of endings. The values are those of the pair with the highest work of separation less the cost of its two cuts, which is the potential's less what the bare slabs gain in DFT. Band edges are those of the unstrained bulk crystals in HSE06, plus any spin–orbit shift from r²SCAN in VASP, lined up by the atoms' potentials in each slab's middle, and followed to the interface along any field there.", "check_against_measurements": {"summary": "The valence offsets were compared with published measurements on 103 pairs, whatever face was measured, and the conduction offsets on 40, many of them derived from measured gaps. They were 0.91 and 0.93 eV off (root mean square). Half of the valence offsets were within 0.38 eV, but 19 missed by over 1 eV, and the worst by 3.9 eV. Sorted afterwards, those with a face that is said to be made neutral by a partly filled plane, or with a warning of a field, did no better than predicting no change, and those with a gap of over 6 eV were about 1.2 eV off. The work and the dipole are unchecked. About a fifth of the library was added after this comparison: most of its magnets, ordered alloys and semimetals, every crystal of over 24 atoms, and those with Pr, Nd or a noble gas.", "properties": {"valence offset": {"bar": "missed, with a mean error in a change of 0.92 eV, against a bar of 0.35 and 1.76 for predicting no change", "least_change_taken_as_resolved": "0.95 eV"}, "conduction offset": {"bar": "missed, with a mean error in a change of 0.70 eV, against a bar of 0.35 and 1.42 for predicting no change", "least_change_taken_as_resolved": "0.95 eV"}}}, "known_limit": "Our DFT code often warns that a k-mesh, which is shifted off Γ, lacks the crystal's symmetry. For 107 bulk crystals with that warning, the HSE06 gaps were within 0.1 eV of VASP's. Its effect on the slabs is untested.", "warnings": ["Nothing tests how far the two crystals would react in time, or whether this interface could be grown. Other faces, endings or oxygen contents can give very different values."], "caution": "Some of these results are doubtful; see the notes after them.", "substrate": {"formula": "Ag2SeO4", "space_group": "Fddd", "lattice_lengths_A": [5.957, 10.39, 12.924], "face": "(001)", "cells_in_the_ending": 1, "outer_planes_before_relaxing": "O₂, Ag₂Se at 1.0 Å, O₂ at 1.9 Å", "on_the_relaxed_bare_face": "each element's outermost atom lies at a depth of 0.0 Å for O, 1.0 Å for Ag and 1.1 Å for Se", "hse06_gap_eV": 2.03, "r2scan_rvv10_gap_without_spin_orbit_coupling_eV": 0.72, "spin_orbit_coupling_included": true, "bare_ionisation_energy_eV": 7.05, "bare_electron_affinity_eV": 5.01}, "film": {"formula": "InN", "space_group": "P6_3mc", "lattice_lengths_A": [3.54, 3.54, 5.723], "face": "(10-10)", "cells_in_the_ending": 1, "outer_planes_before_relaxing": "InN, InN at 1.0 Å", "on_the_relaxed_bare_face": "each element's outermost atom lies at a depth of 0.0 Å for N and 0.3 Å for In", "note": "The lattice lengths are the unstrained crystal's, and the bare levels the strained film's.", "hse06_gap_eV": 0.68, "r2scan_rvv10_gap_without_spin_orbit_coupling_eV": 0.04, "spin_orbit_coupling_included": true, "bare_ionisation_energy_eV": 5.96, "bare_electron_affinity_eV": 5.27}, "fit": "3 cells of InN(10-10) on 2 of Ag₂SeO₄(001), with [0001] along [100], in 61.9 Å² and 194 atoms; the film is strained by +4.1% and −2.2% in the plane and −0.4% along its normal", "values": {"valence_offset_eV": -0.39, "conduction_offset_eV": -1.74, "work_of_separation_J_per_m2": 1.27, "shortest_distance_across_A": 2.14, "interface_dipole_eV": -1.48, "alignment": "staggered (type II), with the lower conduction edge in InN and the higher valence edge in Ag₂SeO₄"}, "standard_errors": {"valence_offset_eV": 0.2, "conduction_offset_eV": 0.2, "interface_dipole_eV": 0.2}, "definitions": {"valence_offset_eV": "The film's valence edge less the substrate's.", "conduction_offset_eV": "The film's conduction edge less the substrate's.", "work_of_separation_J_per_m2": "The energy to part the interface into two relaxed slabs, with the film still strained.", "shortest_distance_across_A": "The shortest distance between an atom of the substrate and one of the film.", "interface_dipole_eV": "How far joining raises the film's levels against the substrate's, from where a common vacuum level puts them.", "standard_errors": "Rough allowances for tied endings, a field in a slab, charge in r²SCAN's bands or a semimetal's gap on the k-mesh. They aren't statistical, and leave out the method's own error."}, "search": ["the learned potential PET-MAD, with D3's dispersion, relaxed 32 placings, and has a work of separation of 1.15 J/m² for this one", "Ag₂SeO₄ ends, before relaxing and in one cell of its face, in O₂, Ag₂Se at 1.0 Å, O₂ at 1.9 Å", "InN ends, before relaxing and in one cell of its face, in InN, InN at 1.0 Å"], "other_endings": [], "bonding": "shortest distance across 2.14 Å (N–Ag, the film's atom first); contacts within 1.17 times their covalent radii and 0.7 Å of both atoms' shortest: N–Ag 4.8 per nm² at 2.14–2.24 Å, In–O 4.8 per nm² at 2.15–2.18 Å", "structure": {"cell_A": [[5.957, 0.0, 0.0], [0.0, 10.39, 0.0], [0.0, 0.0, 60.48]], "symbols": "O O Ag Ag Se O O O O Ag Ag Se O O O O Ag Ag Se O O O O Ag Ag Se O O O O Ag Ag Se O O O O Ag Ag Se O O O O Ag Ag Se O O O O Ag Ag Se O O O O Ag Ag Se O O O O Ag Ag Se O O O O Ag Ag Se O O O O Ag Ag Se O O O O Ag Ag Se O O O O Ag Ag Se O O In N In N In N In N In N In N In N In N In N In N In N In N In N In N In N In N In N In N In N In N In N In N In N In N In N In N In N In N In N In N In N In N In N In N In N In N In N In N In N In N In N In N In N In N In N In N In N In N", "substrate_atoms": 98, "positions_from_the_learned_potential_A": [[2.04, 4.18, 7.34], [0.94, 1.03, 7.34], [0.07, 3.35, 8.33], [2.9, 1.87, 8.33], [5.96, 0.01, 8.24], [4.98, 0.99, 9.18], [3.96, 4.22, 9.18], [2.43, 1.61, 10.66], [0.54, 3.59, 10.67], [4.42, 4.46, 11.52], [4.52, 0.74, 11.53], [1.49, 2.6, 11.6], [2.43, 3.59, 12.55], [0.55, 1.6, 12.55], [5.02, 4.2, 13.86], [3.91, 0.99, 13.86], [2.98, 3.3, 14.82], [0.0, 1.89, 14.82], [2.98, 0.0, 14.82], [2.04, 0.99, 15.78], [0.94, 4.2, 15.78], [5.4, 1.6, 17.1], [3.53, 3.59, 17.1], [1.49, 4.49, 18.05], [1.49, 0.7, 18.05], [4.47, 2.6, 18.05], [5.4, 3.59, 19.01], [3.53, 1.6, 19.01], [2.04, 4.2, 20.33], [0.94, 0.99, 20.33], [5.96, 3.3, 21.28], [2.98, 1.89, 21.28], [0.0, 0.0, 21.28], [5.02, 0.99, 22.24], [3.91, 4.2, 22.24], [2.43, 1.6, 23.56], [0.55, 3.59, 23.56], [4.42, 4.57, 24.46], [4.43, 0.79, 24.51], [1.46, 2.58, 24.5], [2.42, 3.55, 25.46], [0.53, 1.59, 25.43], [5.07, 4.1, 26.68], [0.77, 10.14, 27.41], [3.18, 3.29, 27.67], [1.93, 1.2, 28.87], [5.14, 10.38, 27.87], [5.23, 1.37, 28.83], [1.04, 3.71, 28.57], [5.02, 9.38, 7.34], [3.92, 6.23, 7.34], [3.05, 8.54, 8.33], [5.88, 7.07, 8.33], [2.98, 5.2, 8.24], [2.0, 6.18, 9.18], [0.98, 9.42, 9.18], [5.41, 6.81, 10.66], [3.52, 8.78, 10.67], [1.44, 9.66, 11.52], [1.54, 5.93, 11.53], [4.47, 7.79, 11.6], [5.4, 8.79, 12.55], [3.53, 6.8, 12.55], [2.04, 9.4, 13.86], [0.94, 6.19, 13.86], [5.96, 8.5, 14.82], [2.98, 7.09, 14.82], [5.96, 5.2, 14.82], [5.02, 6.19, 15.78], [3.91, 9.4, 15.78], [2.43, 6.8, 17.1], [0.55, 8.79, 17.1], [4.47, 9.69, 18.05], [4.47, 5.9, 18.05], [1.49, 7.79, 18.05], [2.43, 8.79, 19.01], [0.55, 6.8, 19.01], [5.02, 9.4, 20.33], [3.91, 6.19, 20.33], [2.98, 8.5, 21.28], [0.0, 7.09, 21.28], [2.98, 5.2, 21.28], [2.04, 6.19, 22.24], [0.94, 9.4, 22.24], [5.4, 6.8, 23.56], [3.53, 8.79, 23.56], [1.57, 9.64, 24.6], [1.53, 6.01, 24.56], [4.5, 7.82, 24.53], [5.54, 8.77, 25.39], [3.55, 6.91, 25.53], [3.95, 0.31, 26.81], [1.12, 5.93, 26.99], [1.85, 8.79, 28.92], [2.65, 6.06, 28.74], [0.14, 4.83, 27.74], [5.17, 5.67, 28.86], [4.74, 9.03, 28.76], [1.67, 1.77, 52.85], [5.62, 1.77, 53.14], [4.86, 0.04, 52.23], [2.67, 0.04, 52.14], [1.85, 3.51, 50.05], [5.63, 3.5, 50.13], [4.87, 1.77, 49.1], [2.66, 1.77, 49.09], [1.87, 1.77, 47.06], [5.63, 1.78, 47.07], [4.85, 0.04, 46.04], [2.65, 0.04, 46.03], [1.87, 3.51, 44.01], [5.63, 3.51, 44.01], [4.85, 1.77, 42.98], [2.65, 1.78, 42.98], [1.87, 1.77, 40.96], [5.63, 1.78, 40.96], [4.85, 0.04, 39.93], [2.65, 0.04, 39.93], [1.87, 3.51, 37.91], [5.63, 3.51, 37.91], [4.85, 1.77, 36.88], [2.65, 1.78, 36.87], [1.88, 1.8, 34.84], [5.64, 1.78, 34.86], [4.84, 0.04, 33.87], [2.65, 0.05, 33.85], [1.88, 3.52, 31.66], [5.65, 3.47, 31.78], [4.76, 1.74, 30.92], [2.66, 1.74, 30.8], [1.67, 5.24, 52.85], [5.62, 5.23, 53.14], [4.86, 3.5, 52.23], [2.67, 3.5, 52.14], [1.85, 6.97, 50.05], [5.63, 6.97, 50.13], [4.87, 5.24, 49.1], [2.66, 5.24, 49.09], [1.87, 5.24, 47.06], [5.63, 5.24, 47.07], [4.85, 3.51, 46.04], [2.65, 3.51, 46.03], [1.87, 6.97, 44.01], [5.63, 6.97, 44.01], [4.85, 5.24, 42.98], [2.65, 5.24, 42.98], [1.87, 5.24, 40.96], [5.63, 5.24, 40.96], [4.85, 3.51, 39.93], [2.65, 3.51, 39.93], [1.87, 6.97, 37.91], [5.63, 6.97, 37.91], [4.85, 5.24, 36.88], [2.65, 5.24, 36.87], [1.88, 5.21, 34.85], [5.63, 5.22, 34.85], [4.83, 3.5, 33.84], [2.64, 3.51, 33.76], [1.86, 6.95, 31.84], [5.64, 6.99, 31.84], [4.81, 5.23, 30.97], [2.71, 5.3, 30.82], [1.67, 8.7, 52.85], [5.62, 8.7, 53.14], [4.86, 6.97, 52.23], [2.67, 6.97, 52.14], [1.85, 0.04, 50.05], [5.63, 0.04, 50.13], [4.87, 8.7, 49.1], [2.66, 8.7, 49.09], [1.87, 8.7, 47.06], [5.63, 8.7, 47.07], [4.85, 6.97, 46.04], [2.65, 6.97, 46.03], [1.87, 0.04, 44.01], [5.63, 0.04, 44.01], [4.85, 8.7, 42.98], [2.65, 8.7, 42.98], [1.87, 8.7, 40.96], [5.63, 8.7, 40.96], [4.85, 6.97, 39.93], [2.65, 6.97, 39.93], [1.87, 0.04, 37.91], [5.63, 0.04, 37.91], [4.85, 8.7, 36.88], [2.65, 8.7, 36.87], [1.87, 8.7, 34.87], [5.63, 8.7, 34.86], [4.83, 6.97, 33.88], [2.65, 6.97, 33.86], [1.85, 0.04, 31.83], [5.63, 0.02, 31.84], [4.75, 8.69, 30.93], [2.63, 8.67, 30.9]], "relaxed_positions_A": [[2.04, 4.18, 7.34], [0.94, 1.03, 7.34], [0.07, 3.35, 8.33], [2.9, 1.87, 8.33], [5.96, 0.01, 8.24], [4.98, 0.99, 9.18], [3.96, 4.22, 9.18], [2.43, 1.61, 10.66], [0.54, 3.59, 10.67], [4.42, 4.46, 11.52], [4.52, 0.74, 11.53], [1.49, 2.6, 11.6], [2.43, 3.59, 12.55], [0.55, 1.6, 12.55], [5.02, 4.2, 13.86], [3.91, 0.99, 13.86], [2.98, 3.3, 14.82], [0.0, 1.89, 14.82], [2.98, 0.0, 14.82], [2.04, 0.99, 15.78], [0.94, 4.2, 15.78], [5.4, 1.6, 17.1], [3.53, 3.59, 17.1], [1.49, 4.49, 18.05], [1.49, 0.7, 18.05], [4.47, 2.6, 18.05], [5.4, 3.59, 19.01], [3.53, 1.6, 19.01], [2.04, 4.2, 20.33], [0.94, 0.99, 20.33], [5.96, 3.3, 21.28], [2.98, 1.89, 21.28], [0.0, 0.0, 21.28], [5.02, 0.99, 22.24], [3.91, 4.2, 22.24], [2.43, 1.6, 23.56], [0.55, 3.59, 23.56], [4.42, 4.58, 24.45], [4.43, 0.78, 24.5], [1.46, 2.58, 24.5], [2.41, 3.54, 25.46], [0.52, 1.59, 25.42], [5.08, 4.12, 26.68], [0.78, 10.13, 27.39], [3.19, 3.31, 27.65], [1.91, 1.22, 28.85], [5.15, 10.38, 27.85], [5.26, 1.36, 28.83], [1.04, 3.72, 28.57], [5.02, 9.38, 7.34], [3.92, 6.23, 7.34], [3.05, 8.54, 8.33], [5.88, 7.07, 8.33], [2.98, 5.2, 8.24], [2.0, 6.18, 9.18], [0.98, 9.42, 9.18], [5.41, 6.81, 10.66], [3.52, 8.78, 10.67], [1.44, 9.66, 11.52], [1.54, 5.93, 11.53], [4.47, 7.79, 11.6], [5.4, 8.79, 12.55], [3.53, 6.8, 12.55], [2.04, 9.4, 13.86], [0.94, 6.19, 13.86], [5.96, 8.5, 14.82], [2.98, 7.09, 14.82], [5.96, 5.2, 14.82], [5.02, 6.19, 15.78], [3.91, 9.4, 15.78], [2.43, 6.8, 17.1], [0.55, 8.79, 17.1], [4.47, 9.69, 18.05], [4.47, 5.9, 18.05], [1.49, 7.79, 18.05], [2.43, 8.79, 19.01], [0.55, 6.8, 19.01], [5.02, 9.4, 20.33], [3.91, 6.19, 20.33], [2.98, 8.5, 21.28], [0.0, 7.09, 21.28], [2.98, 5.2, 21.28], [2.04, 6.19, 22.24], [0.94, 9.4, 22.24], [5.4, 6.8, 23.56], [3.53, 8.79, 23.56], [1.56, 9.64, 24.59], [1.54, 6.0, 24.56], [4.5, 7.82, 24.52], [5.53, 8.76, 25.39], [3.56, 6.9, 25.52], [3.96, 0.32, 26.79], [1.14, 5.94, 26.98], [1.86, 8.8, 28.89], [2.67, 6.07, 28.72], [0.16, 4.84, 27.73], [5.17, 5.68, 28.85], [4.74, 9.03, 28.75], [1.67, 1.77, 52.84], [5.62, 1.77, 53.14], [4.86, 0.04, 52.22], [2.67, 0.04, 52.14], [1.85, 3.5, 50.04], [5.62, 3.5, 50.12], [4.87, 1.77, 49.09], [2.66, 1.77, 49.08], [1.87, 1.77, 47.06], [5.63, 1.77, 47.06], [4.85, 0.04, 46.03], [2.65, 0.04, 46.02], [1.87, 3.5, 44.0], [5.63, 3.5, 44.01], [4.85, 1.77, 42.97], [2.65, 1.77, 42.97], [1.87, 1.77, 40.95], [5.63, 1.77, 40.95], [4.85, 0.04, 39.92], [2.65, 0.04, 39.92], [1.87, 3.5, 37.9], [5.63, 3.5, 37.9], [4.85, 1.77, 36.87], [2.65, 1.77, 36.86], [1.87, 1.8, 34.83], [5.63, 1.78, 34.85], [4.83, 0.04, 33.86], [2.65, 0.04, 33.84], [1.88, 3.53, 31.64], [5.66, 3.47, 31.77], [4.77, 1.74, 30.89], [2.66, 1.75, 30.79], [1.67, 5.23, 52.84], [5.62, 5.23, 53.14], [4.86, 3.5, 52.22], [2.67, 3.5, 52.14], [1.85, 6.97, 50.04], [5.62, 6.96, 50.12], [4.87, 5.23, 49.09], [2.66, 5.23, 49.08], [1.87, 5.24, 47.06], [5.63, 5.24, 47.06], [4.85, 3.5, 46.03], [2.65, 3.5, 46.02], [1.87, 6.97, 44.0], [5.63, 6.97, 44.01], [4.85, 5.23, 42.97], [2.65, 5.24, 42.97], [1.87, 5.24, 40.95], [5.63, 5.24, 40.95], [4.85, 3.5, 39.92], [2.65, 3.5, 39.92], [1.87, 6.97, 37.9], [5.63, 6.97, 37.9], [4.85, 5.23, 36.87], [2.65, 5.24, 36.86], [1.88, 5.21, 34.83], [5.63, 5.22, 34.84], [4.83, 3.5, 33.82], [2.64, 3.5, 33.75], [1.86, 6.95, 31.83], [5.64, 6.99, 31.83], [4.82, 5.23, 30.94], [2.72, 5.3, 30.82], [1.67, 8.7, 52.84], [5.62, 8.69, 53.14], [4.86, 6.96, 52.22], [2.67, 6.97, 52.14], [1.85, 0.04, 50.04], [5.62, 0.04, 50.12], [4.87, 8.7, 49.09], [2.66, 8.7, 49.08], [1.87, 8.7, 47.06], [5.63, 8.7, 47.06], [4.85, 6.97, 46.03], [2.65, 6.97, 46.02], [1.87, 0.04, 44.0], [5.63, 0.04, 44.01], [4.85, 8.7, 42.97], [2.65, 8.7, 42.97], [1.87, 8.7, 40.95], [5.63, 8.7, 40.95], [4.85, 6.97, 39.92], [2.65, 6.97, 39.92], [1.87, 0.04, 37.9], [5.63, 0.04, 37.9], [4.85, 8.7, 36.87], [2.65, 8.7, 36.86], [1.87, 8.7, 34.86], [5.63, 8.7, 34.86], [4.83, 6.97, 33.86], [2.65, 6.97, 33.86], [1.85, 0.04, 31.81], [5.63, 0.02, 31.83], [4.75, 8.69, 30.89], [2.63, 8.67, 30.88]], "largest_force_eV_per_A": 0.028}, "notes_on_the_results": {"warnings": ["r²SCAN all but closes InN's gap, so its edges are less sure.", "In r²SCAN's narrower gaps the two crystals' bands overlap, so charge that passes between them may make the offsets too small.", "The joined cell has rearranged, moving an atom of O in Ag₂SeO₄ by 3.2 Å, and another search could end elsewhere.", "The crystals have begun to react or mix, and the values include that. These atoms have lost at least half of their shortest bonds to their own crystal, and are bonded to the other: 1 Ag of Ag₂SeO₄ (from O to N).", "Alone, the slab of Ag₂SeO₄ has rearranged, moving an atom of O by 1.6 Å. Its bare levels are that slab's, and the work is measured against it."]}, "run_times": ["structure search with the learned potential PET-MAD and D3 (194 atoms): 468 s on 16 vCPUs (AMD EPYC).", "r²SCAN+rVV10 potentials and edges of a bulk crystal in our DFT code, 2 runs (4 to 14 atoms): 4 to 7 s each on 16 vCPUs (AMD EPYC).", "HSE06 band edges of a bulk crystal in our DFT code, 2 runs (4 to 14 atoms): 6 to 20 s each on 16 vCPUs (AMD EPYC).", "r²SCAN+rVV10 relaxation of a slab in our DFT code, 3 runs (96 to 194 atoms): 112 to 460 s each on 16 vCPUs (AMD EPYC, Intel Xeon).", "r²SCAN+rVV10 single point of a slab in our DFT code, 3 runs (96 to 194 atoms): 36 to 322 s each on 16 vCPUs (AMD EPYC, Intel Xeon)."]}